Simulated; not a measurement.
{"material": "I-42d CaGeN₂(001) on I-42d ZnGeP₂(100)", "family": "junctions of semiconductors and insulators", "design": {"substrate": "ZnGeP2", "film": "CaGeN2", "fit": 1}, "method": "One abrupt interface between two stoichiometric slabs in vacuum, at 0 K, with the film strained to the substrate. Indices are on the axes of each space group's standard setting. Each crystal was relaxed beforehand in r²SCAN+rVV10 in VASP. The learned potential PET-MAD ranked its faces and endings, and with D3 chose the arrangement, and but for magnetic metals and some other magnets set the film's thinning and inner displacements and each slab's far face, which DFT holds as they are. r²SCAN+rVV10 in our DFT code (PAW, 480 eV, dipole correction) relaxed up to 6 Å on each side of the interface, and the same atoms of each slab alone, for up to three pairs of endings. The values are those of the pair with the highest work of separation less the cost of its two cuts, which is the potential's less what the bare slabs gain in DFT. Band edges are those of the unstrained bulk crystals in HSE06, plus any spin–orbit shift from r²SCAN in VASP, lined up by the atoms' potentials in each slab's middle, and followed to the interface along any field there.", "check_against_measurements": {"summary": "The valence offsets were compared with published measurements on 103 pairs, whatever face was measured, and the conduction offsets on 40, many of them derived from measured gaps. They were 0.91 and 0.93 eV off (root mean square). Half of the valence offsets were within 0.38 eV, but 19 missed by over 1 eV, and the worst by 3.9 eV. Sorted afterwards, those with a face that is said to be made neutral by a partly filled plane, or with a warning of a field, did no better than predicting no change, and those with a gap of over 6 eV were about 1.2 eV off. The work and the dipole are unchecked. About a fifth of the library was added after this comparison: most of its magnets, ordered alloys and semimetals, every crystal of over 24 atoms, and those with Pr, Nd or a noble gas.", "properties": {"valence offset": {"bar": "missed, with a mean error in a change of 0.92 eV, against a bar of 0.35 and 1.76 for predicting no change", "least_change_taken_as_resolved": "0.95 eV"}, "conduction offset": {"bar": "missed, with a mean error in a change of 0.70 eV, against a bar of 0.35 and 1.42 for predicting no change", "least_change_taken_as_resolved": "0.95 eV"}}}, "warnings": ["Nothing tests how far the two crystals would react in time, or whether this interface could be grown. Other faces, endings or oxygen contents can give very different values."], "caution": "Some of these results are doubtful; see the notes after them.", "substrate": {"formula": "ZnGeP2", "space_group": "I-42d", "lattice_lengths_A": [5.432, 5.432, 10.681], "face": "(100)", "cells_in_the_ending": 1, "outer_planes_before_relaxing": "P₂, Zn₂Ge₂ at 1.4 Å, P₄ at 2.7 Å (the cut goes through a plane of P₄, and leaves it partly filled, with P₂)", "on_the_relaxed_bare_face": "each element's outermost atom lies at a depth of 0.0 Å for P, 1.4 Å for Ge and 1.6 Å for Zn", "hse06_gap_eV": 1.87, "r2scan_rvv10_gap_without_spin_orbit_coupling_eV": 1.39, "spin_orbit_coupling_included": true, "bare_ionisation_energy_eV": 5.61, "bare_electron_affinity_eV": 3.74}, "film": {"formula": "CaGeN2", "space_group": "I-42d", "lattice_lengths_A": [5.435, 5.435, 7.067], "face": "(001)", "cells_in_the_ending": 1, "outer_planes_before_relaxing": "N, CaGe at 0.9 Å, N₂ at 1.8 Å, CaGe at 2.7 Å (the cut goes through a plane of N₂, and leaves it partly filled, with N)", "on_the_relaxed_bare_face": "each element's outermost atom lies at a depth of 0.0 Å for N, 0.4 Å for Ca and 0.7 Å for Ge", "note": "The lattice lengths are the unstrained crystal's, and the bare levels the strained film's.", "hse06_gap_eV": 4.01, "r2scan_rvv10_gap_without_spin_orbit_coupling_eV": 3.28, "spin_orbit_coupling_included": true, "bare_ionisation_energy_eV": 5.18, "bare_electron_affinity_eV": 1.17}, "fit": "2 cells of CaGeN₂(001) on 1 of ZnGeP₂(100), with [100] along [010], in 58.0 Å² and 160 atoms; the film is strained by −0.1% and −1.7% in the plane and +1.7% along its normal", "values": {"valence_offset_eV": -1.3, "conduction_offset_eV": 0.85, "work_of_separation_J_per_m2": 1.81, "shortest_distance_across_A": 1.66, "interface_dipole_eV": -1.73, "alignment": "straddling (type I), with the lower conduction edge in ZnGeP₂ and the higher valence edge in ZnGeP₂"}, "standard_errors": {}, "definitions": {"valence_offset_eV": "The film's valence edge less the substrate's.", "conduction_offset_eV": "The film's conduction edge less the substrate's.", "work_of_separation_J_per_m2": "The energy to part the interface into two relaxed slabs, with the film still strained.", "shortest_distance_across_A": "The shortest distance between an atom of the substrate and one of the film.", "interface_dipole_eV": "How far joining raises the film's levels against the substrate's, from where a common vacuum level puts them."}, "search": ["the learned potential PET-MAD, with D3's dispersion, relaxed 64 placings of 2 pairs of endings, and has a work of separation of 1.81 J/m² for this one", "ZnGeP₂ ends, before relaxing and in one cell of its face, in P₂, Zn₂Ge₂ at 1.4 Å, P₄ at 2.7 Å (the cut goes through a plane of P₄, and leaves it partly filled, with P₂)", "CaGeN₂ ends, before relaxing and in one cell of its face, in N, CaGe at 0.9 Å, N₂ at 1.8 Å, CaGe at 2.7 Å (the cut goes through a plane of N₂, and leaves it partly filled, with N)"], "other_endings": ["in the same DFT with ZnGeP₂ ending in ZnGe, P₄ at 1.4 Å, Zn₂Ge₂ at 2.7 Å (the cut goes through a plane of Zn₂Ge₂, and leaves it partly filled, with ZnGe), which ranks 0.07 J/m² behind: valence offset −0.93 eV, conduction offset +1.21 eV, dipole −0.68 eV and work of separation 1.84 J/m², with a bare ionisation energy of 4.92 eV for ZnGeP₂ and N–P nearest across (its joined cell's furthest atom, of Ge, moved 1.52 Å; less sure, for a rearranged joined cell)"], "bonding": "shortest distance across 1.66 Å (N–P, the film's atom first); contacts within 1.17 times their covalent radii and 0.7 Å of both atoms' shortest: N–P 1.7 per nm² at 1.66 Å, N–Zn 3.4 per nm² at 1.96–2.12 Å, Ge–P 1.7 per nm² at 2.31 Å, Ca–P 1.7 per nm² at 2.79 Å", "structure": {"cell_A": [[5.432, 0.0, 0.0], [0.0, 10.681, 0.0], [0.0, 0.0, 57.6]], "symbols": "P P Zn Zn Ge Ge P P P P Zn Zn Ge Ge P P P P Zn Zn Ge Ge P P P P Zn Zn Ge Ge P P P P Zn Zn Ge Ge P P P P Zn Zn Ge Ge P P P P Zn Zn Ge Ge P P P P Zn Zn Ge Ge P P P P Zn Zn Ge Ge P P N Ca Ge N N Ca Ge N N Ca Ge N N Ca Ge N N Ca Ge N N Ca Ge N N Ca Ge N N Ca Ge N N Ca Ge N N Ca Ge N N Ca Ge N N Ca Ge N N Ca Ge N N Ca Ge N N Ca Ge N N Ca Ge N N Ca Ge N N Ca Ge N N Ca Ge N N Ca Ge N N Ca Ge N N Ca Ge N", "substrate_atoms": 72, "positions_from_the_learned_potential_A": [[0.94, 2.16, 6.58], [4.78, 3.75, 6.67], [2.17, 7.3, 8.3], [0.29, 0.52, 8.11], [2.77, 2.9, 7.99], [0.44, 5.46, 8.04], [1.47, 4.04, 9.55], [4.15, 6.57, 9.28], [3.93, 1.32, 9.3], [1.31, 9.34, 9.22], [5.41, 2.62, 10.67], [2.79, 5.4, 10.82], [5.35, 8.05, 10.62], [2.68, 10.64, 10.67], [4.05, 9.35, 12.02], [1.36, 1.3, 12.05], [1.3, 6.75, 12.04], [4.11, 3.99, 12.09], [2.72, 8.01, 13.41], [0.0, 0.0, 13.41], [2.72, 2.67, 13.41], [0.0, 5.34, 13.41], [1.36, 4.01, 14.74], [4.1, 6.68, 14.77], [4.05, 1.34, 14.77], [1.36, 9.35, 14.79], [0.0, 2.67, 16.12], [2.72, 5.34, 16.12], [0.0, 8.01, 16.12], [2.72, 0.0, 16.12], [4.07, 9.35, 17.46], [1.38, 1.34, 17.48], [1.34, 6.68, 17.48], [4.07, 4.01, 17.5], [2.72, 8.01, 18.84], [0.0, 0.0, 18.84], [2.72, 2.67, 18.84], [0.0, 5.34, 18.84], [1.36, 4.01, 20.17], [4.1, 6.68, 20.2], [4.05, 1.34, 20.2], [1.36, 9.35, 20.22], [0.0, 2.67, 21.56], [2.72, 5.34, 21.56], [0.0, 8.01, 21.56], [2.72, 0.0, 21.56], [4.07, 9.35, 22.89], [1.38, 1.34, 22.91], [1.34, 6.68, 22.91], [4.07, 4.01, 22.94], [2.72, 8.01, 24.27], [0.0, 0.0, 24.27], [2.72, 2.67, 24.27], [0.0, 5.34, 24.27], [1.38, 4.0, 25.6], [4.08, 6.71, 25.6], [4.06, 1.31, 25.63], [1.34, 9.33, 25.68], [0.1, 2.57, 26.96], [2.69, 5.4, 26.97], [5.38, 8.01, 27.03], [2.75, 10.63, 27.01], [4.03, 9.33, 28.48], [1.43, 1.22, 28.4], [1.24, 6.66, 28.36], [4.21, 4.08, 28.1], [2.14, 8.33, 29.65], [0.08, 10.61, 29.94], [2.9, 2.75, 29.4], [5.18, 5.43, 29.76], [1.71, 4.36, 30.52], [4.2, 1.64, 30.98], [3.46, 8.89, 51.02], [0.05, 8.14, 50.64], [2.96, 5.06, 50.32], [1.35, 9.96, 49.51], [4.07, 6.33, 49.59], [2.79, 8.08, 48.65], [0.0, 5.51, 48.61], [0.91, 6.87, 47.75], [4.51, 9.55, 47.66], [2.68, 5.47, 46.79], [5.42, 8.18, 46.81], [4.05, 7.25, 45.94], [1.33, 9.07, 45.88], [5.41, 5.48, 45.02], [2.7, 8.15, 45.02], [3.63, 9.49, 44.11], [1.77, 6.82, 44.12], [5.41, 8.15, 43.21], [2.7, 5.48, 43.21], [1.34, 9.91, 42.32], [4.06, 6.4, 42.32], [2.7, 8.15, 41.42], [5.41, 5.48, 41.42], [0.91, 6.82, 40.52], [4.49, 9.49, 40.52], [2.7, 5.48, 39.62], [5.41, 8.15, 39.62], [4.06, 7.24, 38.72], [1.34, 9.07, 38.72], [5.41, 5.48, 37.83], [2.7, 8.15, 37.83], [3.57, 9.49, 36.86], [1.82, 6.84, 36.86], [5.4, 8.14, 36.11], [2.77, 5.45, 36.02], [1.23, 9.9, 35.14], [4.14, 6.38, 35.11], [2.7, 8.14, 34.59], [0.1, 5.5, 34.2], [1.0, 6.91, 33.25], [4.41, 9.32, 33.31], [2.5, 10.65, 32.41], [0.19, 8.3, 32.37], [1.14, 9.2, 31.11], [3.46, 3.55, 51.02], [0.05, 2.8, 50.64], [2.96, 10.4, 50.32], [1.35, 4.62, 49.51], [4.07, 0.99, 49.59], [2.79, 2.74, 48.65], [0.0, 0.17, 48.61], [0.91, 1.53, 47.75], [4.51, 4.21, 47.66], [2.68, 0.13, 46.79], [5.42, 2.84, 46.81], [4.05, 1.91, 45.94], [1.33, 3.73, 45.88], [5.41, 0.14, 45.02], [2.7, 2.81, 45.02], [3.63, 4.15, 44.11], [1.77, 1.48, 44.12], [5.41, 2.81, 43.21], [2.7, 0.14, 43.21], [1.34, 4.57, 42.32], [4.06, 1.06, 42.32], [2.7, 2.81, 41.42], [5.41, 0.14, 41.42], [0.91, 1.48, 40.52], [4.49, 4.15, 40.52], [2.7, 0.14, 39.62], [5.41, 2.81, 39.62], [4.06, 1.9, 38.72], [1.34, 3.73, 38.72], [5.41, 0.14, 37.83], [2.7, 2.81, 37.83], [3.66, 4.15, 36.96], [1.73, 1.48, 36.95], [5.38, 2.81, 35.87], [2.61, 0.17, 36.0], [1.39, 4.6, 35.15], [3.92, 1.02, 35.02], [2.65, 2.86, 34.03], [5.29, 0.1, 34.2], [0.83, 1.45, 33.42], [4.54, 4.11, 33.45], [3.01, 5.64, 32.41], [0.06, 2.85, 32.46], [1.59, 3.79, 32.07]], "relaxed_positions_A": [[0.94, 2.16, 6.58], [4.78, 3.75, 6.67], [2.17, 7.3, 8.3], [0.29, 0.52, 8.11], [2.77, 2.9, 7.99], [0.44, 5.46, 8.04], [1.47, 4.04, 9.55], [4.15, 6.57, 9.28], [3.93, 1.32, 9.3], [1.31, 9.34, 9.22], [5.41, 2.62, 10.67], [2.79, 5.4, 10.82], [5.35, 8.05, 10.62], [2.68, 10.64, 10.67], [4.05, 9.35, 12.02], [1.36, 1.3, 12.05], [1.3, 6.75, 12.04], [4.11, 3.99, 12.09], [2.72, 8.01, 13.41], [0.0, 0.0, 13.41], [2.72, 2.67, 13.41], [0.0, 5.34, 13.41], [1.36, 4.01, 14.74], [4.1, 6.68, 14.77], [4.05, 1.34, 14.77], [1.36, 9.35, 14.79], [0.0, 2.67, 16.12], [2.72, 5.34, 16.12], [0.0, 8.01, 16.12], [2.72, 0.0, 16.12], [4.07, 9.35, 17.46], [1.38, 1.34, 17.48], [1.34, 6.68, 17.48], [4.07, 4.01, 17.5], [2.72, 8.01, 18.84], [0.0, 0.0, 18.84], [2.72, 2.67, 18.84], [0.0, 5.34, 18.84], [1.36, 4.01, 20.17], [4.1, 6.68, 20.2], [4.05, 1.34, 20.2], [1.36, 9.35, 20.22], [0.0, 2.67, 21.56], [2.72, 5.34, 21.56], [0.0, 8.01, 21.56], [2.72, 0.0, 21.56], [4.07, 9.35, 22.89], [1.38, 1.34, 22.91], [1.34, 6.68, 22.91], [4.07, 4.01, 22.94], [2.72, 8.01, 24.27], [0.0, 0.0, 24.27], [2.72, 2.67, 24.27], [0.0, 5.34, 24.27], [1.37, 4.0, 25.6], [4.08, 6.71, 25.61], [4.06, 1.32, 25.64], [1.34, 9.34, 25.68], [0.1, 2.6, 26.98], [2.68, 5.4, 26.96], [5.39, 8.01, 27.03], [2.74, 10.65, 27.01], [4.04, 9.35, 28.47], [1.42, 1.23, 28.41], [1.25, 6.67, 28.37], [4.2, 4.11, 28.14], [2.18, 8.36, 29.65], [0.11, 10.56, 29.95], [2.89, 2.74, 29.41], [5.19, 5.49, 29.8], [1.72, 4.38, 30.54], [4.19, 1.61, 30.98], [3.47, 8.85, 51.0], [0.06, 8.09, 50.62], [2.97, 5.01, 50.29], [1.36, 9.92, 49.49], [4.09, 6.29, 49.57], [2.8, 8.04, 48.63], [0.02, 5.46, 48.59], [0.92, 6.83, 47.73], [4.52, 9.5, 47.64], [2.69, 5.43, 46.77], [5.44, 8.13, 46.78], [4.06, 7.2, 45.92], [1.34, 9.03, 45.85], [5.43, 5.44, 44.99], [2.71, 8.11, 44.99], [3.64, 9.44, 44.09], [1.78, 6.77, 44.09], [5.43, 8.11, 43.19], [2.71, 5.44, 43.19], [1.35, 9.87, 42.29], [4.07, 6.35, 42.3], [2.71, 8.11, 41.4], [5.43, 5.44, 41.4], [0.92, 6.77, 40.5], [4.5, 9.44, 40.5], [2.71, 5.44, 39.6], [5.43, 8.11, 39.6], [4.07, 7.2, 38.7], [1.35, 9.02, 38.7], [5.43, 5.44, 37.8], [2.71, 8.11, 37.8], [3.59, 9.44, 36.84], [1.83, 6.79, 36.85], [5.42, 8.09, 36.05], [2.78, 5.41, 36.01], [1.24, 9.86, 35.13], [4.14, 6.33, 35.09], [2.72, 8.11, 34.58], [0.12, 5.45, 34.19], [1.03, 6.89, 33.32], [4.42, 9.26, 33.3], [2.51, 10.6, 32.43], [0.16, 8.19, 32.31], [1.17, 9.16, 31.13], [3.47, 3.51, 51.0], [0.06, 2.75, 50.62], [2.97, 10.35, 50.29], [1.36, 4.58, 49.49], [4.09, 0.95, 49.57], [2.8, 2.7, 48.63], [0.02, 0.12, 48.59], [0.92, 1.48, 47.73], [4.52, 4.16, 47.64], [2.69, 0.09, 46.77], [5.44, 2.79, 46.78], [4.06, 1.86, 45.92], [1.34, 3.69, 45.85], [5.43, 0.1, 44.99], [2.71, 2.77, 44.99], [3.64, 4.1, 44.09], [1.78, 1.43, 44.09], [5.43, 2.77, 43.19], [2.71, 0.1, 43.19], [1.35, 4.53, 42.29], [4.07, 1.01, 42.3], [2.71, 2.77, 41.4], [5.43, 0.1, 41.4], [0.92, 1.43, 40.5], [4.5, 4.1, 40.5], [2.71, 0.1, 39.6], [5.43, 2.77, 39.6], [4.07, 1.86, 38.7], [1.35, 3.68, 38.7], [5.43, 0.1, 37.8], [2.71, 2.77, 37.8], [3.68, 4.11, 36.95], [1.74, 1.44, 36.94], [5.39, 2.75, 35.84], [2.62, 0.12, 35.98], [1.4, 4.54, 35.16], [3.93, 0.97, 34.99], [2.66, 2.81, 34.02], [5.3, 0.04, 34.17], [0.85, 1.41, 33.43], [4.54, 4.06, 33.46], [3.01, 5.61, 32.48], [0.07, 2.81, 32.46], [1.59, 3.78, 32.09]], "largest_force_eV_per_A": 0.073}, "notes_on_the_results": {"known_limit": "Our DFT code often warns that a k-mesh, which is shifted off Γ, lacks the crystal's symmetry. For 107 bulk crystals with that warning, the HSE06 gaps were within 0.1 eV of VASP's. Its effect on the slabs is untested. ", "warnings": ["ZnGeP₂'s bare levels, and so the dipole, are those of its partly filled plane, and may be far from a real surface's. So may the line-up, where the crystals hardly bond.", "CaGeN₂'s bare levels, and so the dipole, are those of its partly filled plane, and may be far from a real surface's. So may the line-up, where the crystals hardly bond."]}, "run_times": ["structure search with the learned potential PET-MAD and D3 (160 atoms): 314 s on 16 vCPUs (Intel Xeon).", "r²SCAN+rVV10 potentials and edges of a bulk crystal in our DFT code, 2 runs (8 atoms): 5 s each on 16 vCPUs (AMD EPYC).", "HSE06 band edges of a bulk crystal in our DFT code, 2 runs (8 atoms): 9 to 21 s each on 16 vCPUs (AMD EPYC, Intel Xeon).", "r²SCAN+rVV10 relaxation of a slab in our DFT code, 5 runs (72 to 160 atoms): 94 to 1,101 s each on 16 vCPUs (AMD EPYC).", "r²SCAN+rVV10 single point of a slab in our DFT code, 5 runs (72 to 160 atoms): 34 to 223 s each on 16 vCPUs (AMD EPYC, Intel Xeon)."]}